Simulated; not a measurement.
{"formula": "ReTc2Se4", "space_group": "P1", "property": "orbital make-up of the electronic states", "method": {"name": "r²SCAN, with Löwdin's projections of the states", "program": "our DFT code", "known_error": "In our tests on 61 crystals, our DFT code and VASP agreed within 0.05 eV on a centre and 1 point on a share nine times in ten, but another choice of orbitals often changes a share by 10 to 60% of itself, and typically moves a centre by 0.1 eV, or by 0.3 for an early metal's d and 0.7 for a metal's p."}, "notes": ["Our DFT code projects the states on free atoms' orbitals, made orthogonal by Löwdin's method, and our own script averages over energy, so counts and shares are approximate.", "A shell's centre is the mean energy of the middle 80% of its filled states, over all its element's atoms, and its marks are the means around their 10% and 90% points. Its count includes its share of the bonds, so a formally empty shell has one too.", "Energies are from the Fermi level, and states are counted down to −12 eV, or −17 for Se 4p. A shell may have gaps between its marks, so its centre is a mean and needn't be a level. Weight in a distant band can pull a mark far out, and the centre too.", "Densities of states are of both spins, and are converged to about 5%, except beside narrow peaks and in dips. Those at the Fermi level are averaged over about 0.1 eV, so beside a steep edge they take in its tail.", "The rest of the states lies in shells that aren't named, such as most elements' outer s, or in no orbital, as between the atoms. Most metals' empty p shells aren't projected on, so their neighbours' counts and shares take in part of that weight.", "These states are calculated without spin–orbit coupling, which would split Re 5d and Se 4p."], "caution": "The crystal's structure or ground state is in some doubt; see the notes after the results.", "values": {"filled_shells": {"Re 5d": {"electrons_per_atom": 5.6, "centre_eV": -4.25, "lower_mark_eV": -6.7, "upper_mark_eV": -2.0}, "Tc 4d": {"electrons_per_atom": 5.9, "centre_eV": -3.85, "lower_mark_eV": -6.5, "upper_mark_eV": -1.6}, "Se 4p": {"electrons_per_atom": 4.3, "centre_eV": -4.48, "lower_mark_eV": -6.9, "upper_mark_eV": -2.1}}, "states_at_the_fermi_level_per_eV_per_atom": 0.2, "mean_states_per_eV_per_atom_in_ranges_from_the_fermi_level": {"−1.5 to 0 eV": 0.13, "−0.3 to 0 eV": 0.26, "0 to 0.3 eV": 0.61, "0 to 1.5 eV": 0.95}, "shares_at_the_fermi_level_percent": {"Tc 4d": 59, "Se 4p": 18, "Re 5d": 17, "the rest": 6}, "states_at_the_fermi_level_per_eV_per_atom_of_its_element": {"Re 5d": 0.24, "Tc 4d": 0.41, "Se 4p": 0.063}}, "structure": {"cell": {"a": 6.68, "b": 6.683, "c": 6.706, "alpha": 93.46, "beta": 93.67, "gamma": 93.69}, "sites": [["Re", "1a", 0, 0, 0], ["Re", "1a", 0.1752, 0.6908, 0.1316], ["Tc", "1a", 0.214, 0.0364, 0.3465], ["Tc", "1a", 0.3075, 0.8657, 0.8231], ["Tc", "1a", 0.3479, 0.2123, 0.038], ["Tc", "1a", 0.5215, 0.9035, 0.17], ["Se", "1a", 0.0287, 0.3273, 0.215], ["Se", "1a", 0.1342, 0.1812, 0.7116], ["Se", "1a", 0.3878, 0.721, 0.4591], ["Se", "1a", 0.4852, 0.5767, 0.9596], ["Se", "1a", 0.5448, 0.2331, 0.3683], ["Se", "1a", 0.6373, 0.0792, 0.8559], ["Se", "1a", 0.8864, 0.824, 0.313], ["Se", "1a", 0.9738, 0.6677, 0.8015]], "relaxed_in": "r²SCAN", "starting_structure": "a guess, made by putting other elements into another crystal's structure, and relaxing or resizing it with learned potentials"}, "ground_state": {"method": "r²SCAN", "program": "our DFT code", "energy_above_hull_meV_per_atom": 1, "magnetic_order": "ferromagnetic"}, "notes_on_the_results": {"notes": ["Within 1.5 eV of the Fermi level the density of states, per eV and atom and averaged over about 0.1 eV, is highest (1.27) at +1.30 eV. Unaveraged, it is under 0.002, as in a gap or a very light band, from about −1.23 to −0.53 eV.", "The remaining notes are on the crystal's structure and ground state.", "DFT often gives a metal weak moments that the real one lacks, so this one's may not be real.", "The ground state's bands, in r²SCAN, touch or overlap only slightly, and that functional can close a real gap.", "Spin–orbit coupling takes the ground state's density of states at the Fermi level from 0.20 to 0.24 per eV per atom."]}, "run_times": {"this_property": ["Our DFT code, r²SCAN single point with density of states (14 atoms, 6×6×6 k-mesh, 10×10×10 k-mesh for the density of states, spin-polarised): 21 min on 16 vCPUs (Intel Xeon)."]}}